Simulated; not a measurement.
{"formula": "LaCuSeS", "space_group": "P2_1/c", "property": "Bader charges", "method": {"name": "r²SCAN, with Bader's analysis of the density", "program": "our DFT code", "known_error": "In our tests on over 100 crystals, our DFT code's and VASP's mean charges of an element differed by 0.01 e in the median, and by about 0.3 e at most, in perchlorates, where our DFT code's match a calculation with all the electrons."}, "notes": ["A Bader charge is not an oxidation state: in a salt it's usually smaller, and in an alloy it also counts how the atoms share the space.", "Our own script averages the atoms' charges, and gives any maximum of the density on a bond between two like atoms of a non-metal or metalloid to those atoms.", "The remaining notes are on the crystal's structure and ground state.", "r²SCAN puts Cu's and Ag's filled d levels too high, so such a compound's gap is typically 0.6 to 1.1 eV too narrow, and can close."], "structure": {"cell": {"a": 6.519, "b": 7.499, "c": 7.166, "beta": 96.47}, "sites": [["La", "4e", 0.1724, 0.0437, 0.2898], ["Cu", "4e", 0.4302, 0.6626, 0.4551], ["Se", "4e", 0.396, 0.1101, 0.7237], ["S", "4e", 0.0935, 0.7267, 0.4999]], "relaxed_in": "r²SCAN", "starting_structure": "a guess, made by putting other elements into another crystal's structure, and relaxing or resizing it with learned potentials"}, "values": {"mean_charges_e": {"La": 1.87, "Cu": 0.37, "Se": -1.02, "S": -1.22}, "mean_basin_volumes_Å3": {"La": 20.7, "Cu": 13.8, "Se": 27.4, "S": 25.1}}, "ground_state": {"method": "r²SCAN", "program": "our DFT code", "energy_above_hull_meV_per_atom": 0, "magnetic_order": "none"}, "run_times": {"this_property": ["Our DFT code, r²SCAN single point with Bader charges (16 atoms, 120 k-points): 17 s on 16 vCPUs (AMD EPYC)."]}}